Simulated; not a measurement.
{"formula": "Li4RaAs2", "space_group": "R-3m", "property": "effective masses", "method": {"name": "r²SCAN without spin–orbit coupling or phonons, as the bare bands' conductivity masses, averaged over each edge's carriers at 300 K", "program": "The DFT code and BoltzTraP2 26.3.1", "known_error": "In our tests against HSE06 with spin–orbit coupling, r²SCAN's mean masses were 8% off for the electrons of 12 semiconductors and 13% off for the holes of nine, which were mostly too light."}, "notes": ["A carrier's mass is the harmonic mean over directions.", "The distance to the next band is the least at one k-point, among the states within 0.1 eV of the edge.", "Spin–orbit coupling on its heavy atoms can change the masses markedly.", "Spin–orbit coupling splits a degenerate valence top, and can make the holes' density-of-states mass lighter.", "Coordinates of k are in the reciprocal axes of the conventional cell.", "The remaining notes are on the crystal's structure and ground state.", "Nearly all the compounds of Ra from which the hull is built are copies of like elements' compounds, so a missing competing phase is likelier than usual."], "structure": {"cell": {"a": 4.509, "c": 25.657}, "sites": [["Li", "6c", 0, 0, 0.1387], ["Li", "6c", 0, 0, 0.4365], ["Ra", "3a", 0, 0, 0], ["As", "6c", 0, 0, 0.2408]], "relaxed_in": "r²SCAN", "starting_structure": "a guess, made by putting other elements into another crystal's structure, with its cell estimated from like compounds, by learned potentials and a fit to DFT's volumes"}, "values": {"electron_mass_mₑ": 0.41, "electron_masses_by_direction_mₑ": {"in the ab plane": 0.46, "along c": 0.33}, "electron_density_of_states_mass_mₑ": 0.98, "effective_density_of_conduction_states_at_300_K_per_cm3": 2.4e+19, "conduction_bottom_at": "zone-boundary point k = (0, 0.5, 1)", "distance_to_the_next_conduction_band_eV": 1.3, "hole_mass_mₑ": 0.74, "hole_masses_by_direction_mₑ": {"in the ab plane": 0.58, "along c": 1.6}, "hole_density_of_states_mass_mₑ": 1.4, "effective_density_of_valence_states_at_300_K_per_cm3": 4.4e+19, "valence_top_at": "Γ", "distance_to_the_next_valence_band_eV": 0.0}, "ground_state": {"method": "r²SCAN", "program": "dft", "energy_above_hull_meV_per_atom": 0, "magnetic_order": "none"}, "notes_on_the_results": {"notes": ["Two bands meet at the valence top, to within 5 meV.", "The remaining notes are on the crystal's structure and ground state.", "At its size, the gap in r²SCAN is typically 20 to 40% too narrow, by our tests, and can be under half the real one."]}, "run_times": {"this_property": ["r²SCAN single point with band energies, 2 runs (7 atoms, 196 k-points): 13 s (bands at 48 k-points) and 17 s (bands at 192 k-points) on 4 vCPUs (Intel Xeon).", "r²SCAN single point with band energies, 4 runs (7 atoms, 196 k-points): from 7 s (bands at 253 k-points) to 9 s (bands at 320 k-points) on 16 vCPUs (Intel Xeon), summing to 32 s.", "BoltzTraP2, band interpolation and Boltzmann transport (7 atoms, 5 bands, 709 irreducible k-points): 32 s on 4 vCPUs (Intel Xeon).", "Together these used 13 vCPU-minutes."]}}